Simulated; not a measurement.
{"property": "nucleation of a metal on a surface: a small cluster, flat against heaped", "metal": "Nb", "atoms": 5, "substrate": "bare Ge(100), with buckled dimers (p(2×2))", "series": ["Nb clusters on bare Ge(100), with buckled dimers (p(2×2)), by the number of atoms", "Clusters of 5 atoms on bare Ge(100), with buckled dimers (p(2×2)), by the metal", "Clusters of 5 Nb atoms, by the substrate"], "slab": "The slab was cut from the bulk crystal, with 7 atomic layers and an H-capped back. The lowest 2 layers and their H are held. Its cell has 72 atoms. The p(2×2) buckling stands in for the real face's closely related c(4×2).", "method": "Plane-wave PAW DFT, with a dipole correction, a 2×2 k-mesh shifted off Γ and 0.03 eV of Gaussian smearing, from which the energies are extrapolated to none. r²SCAN+rVV10 (cutoff 510 eV) chose the structures. PBEsol (510 eV) and rev-vdW-DF2 (510 eV) relaxed those again wherever they give a value, with no wider search. All are on r²SCAN+rVV10's lattice. In the DFT code each final energy had a search for lower electronic states with collinear spins, which doesn't try every magnetic order. There is no spin–orbit, zero-point or thermal term, and no vibrations were calculated. The free atom is in each method's lowest state, which needn't be the real atom's.", "search": "The learned potentials PET-MAD-S v1.6.0 and PET-OMat-S v1.0.0 (with D3) and a third one relaxed 470 random, grown and altered starts, and any that split or came within 4.3 Å of its periodic image was dropped. r²SCAN+rVV10 at 450 eV on a 1×1 k-mesh shifted off Γ began to relax 23 of their low structures, and went on with 5, of which 3 had the full settings. A potential also chose some of the relaxations' steps, but every structure here ends on DFT's own forces (at most 0.06 eV/Å, or 0.08 in the other relaxed methods).", "definitions": "A cluster is heaped if an atom sits on top of others, or stands over 1.2 Å above one and clearly further from the slab, so an upright one counts. Any other is called flat, and can be tilted, puckered or even three-dimensional. Either may be a saddle. One under which a bond of the slab has parted counts apart, as reacted. Reactions, alloying and defects weren't searched for. But for their difference, the energies are of the lower of flat and heaped, and a positive binding is a gain.", "known_errors": "This method missed our own marks against measurements. In r²SCAN+rVV10, dimers' binding on metals had a median error of 47% (0.09 eV; always guessing the measured median gives 34%), too strong in 6 of 14, with the right sign in 10 of 11 changes over 0.1 eV. Lone atoms' binding, nearly all on metals, had a median error of 26% (0.53 eV; always guessing the measured median gives 15%), too strong in 21 of 26, with the right sign in 48 of 62 changes over 0.1 eV. Whether the flat cluster of six is the lower gave the observed wetting in 50 of 59 pairs, and wrongly said 'wets' in 9 and 'does not wet' in 0, while guessing that metals alone are wetted gets 50. No nitride, silica or passivated face was among these. A search of twice the effort from another seed, on 25 random pairs of this sort, ended over 0.1 eV lower for 8 of 129 structures and as much higher for 1 (by at most 1.2 eV, or 11% of that one's binding against free atoms). It found 6 forms that the first hadn't, and missed 3. With a denser mesh (and a metal one layer thicker) or a wider sheet, the binding per atom of 12 clusters of four against free atoms moved by at most 0.09 eV (2%). Heaped less flat moved by at most 0.11 eV (10% of its mean size), but for one case whose new search missed the lowest heap, by 2.0 eV.", "doubts": ["Some of these results are doubtful; see the notes after them."], "note": "Its flat form's atoms differ in height by 1.5 Å, so that form isn't a level layer.", "energies_eV": {"heaped less flat, for the whole cluster (positive if flat is lower)": {"r²SCAN+rVV10": -1.63, "PBEsol": -1.72, "rev-vdW-DF2": -1.6}, "binding per atom, against lone adatoms": {"r²SCAN+rVV10": 0.14, "PBEsol": 0.23, "rev-vdW-DF2": 0.27}, "binding of the last atom, against a lone adatom": {"r²SCAN+rVV10": -0.53, "PBEsol": -0.38, "rev-vdW-DF2": -0.34}, "energy per atom over the bulk metal": {"r²SCAN+rVV10": 0.91, "PBEsol": 0.96, "rev-vdW-DF2": 0.95}, "binding per atom, against free atoms": {"r²SCAN+rVV10": 5.85, "PBEsol": 6.75, "rev-vdW-DF2": 6.4}, "binding against two clusters, of 3 and 2 atoms": {"r²SCAN+rVV10": 1.21, "PBEsol": 0.94, "rev-vdW-DF2": 0.84}}, "agreement_on_the_sign": {"heaped less flat, for the whole cluster (positive if flat is lower)": "all 3 methods agree", "binding per atom, against lone adatoms": "all 3 methods agree"}, "reacted_over_the_lowest_intact_in_r²SCAN+rVV10_eV": -0.52, "structures_in_r²SCAN+rVV10": {"surface_cell_ang": [[11.31, 0.0], [0.0, 11.31]], "flat": {"shape": "three-dimensional", "raised_atoms": 0, "distances_between_neighbours_ang": [2.18, 2.46, 2.56, 2.61, 2.95, 2.96, 3.23], "each_atom's_nearest_in_the_slab_ang": ["Ge 2.62, Ge 2.70, Ge 2.84", "Ge 2.67, Ge 2.79", "Ge 2.67, Ge 2.68, Ge 2.74, Ge 2.80, Ge 2.86", "Ge 2.67, Ge 2.84", "Ge 2.59, Ge 2.69, Ge 2.85"], "heights_over_the_clean_slab's_highest_atom_but_H_ang": [0.73, 0.74, -0.75, 0.73, 0.76], "largest_move_of_a_slab_atom_but_H_ang": 0.98, "bader_charge_e": 2.55, "atoms'_Hirshfeld_moments_muB": [0.1, 0.3, 0.1, 0.2, 0.1], "moment_of_the_cell_muB": 1.0, "highest_filled_and_lowest_empty_level_on_the_mesh_from_the_vacuum_eV": [-4.39, -4.03], "binding_within_the_cluster_lifted_off_and_frozen_eV": 13.47, "binding_of_that_frozen_cluster_to_the_slab_eV": 14.18, "distance_to_its_periodic_image_ang": 7.1, "atoms_from_its_middle_ang": ["Nb 0.30 -1.69 0.29", "Nb -1.21 0.26 0.30", "Nb -1.78 -1.81 -1.19", "Nb 1.98 0.73 0.28", "Nb 0.71 2.51 0.32"], "nearest_slab_atoms_ang": ["Ge -1.57 2.63 -0.89", "Ge 2.58 -1.54 -0.99", "Ge -2.39 0.59 -2.20", "Ge 0.56 -2.49 -2.28", "Ge 0.54 3.46 -2.19", "Ge -0.95 -0.96 -3.66", "Ge -4.14 -0.43 -0.54", "Ge -0.45 -4.27 -0.61", "Ge 3.45 0.55 -2.14", "Ge 1.46 5.13 -0.47", "Ge 5.08 1.41 -0.37"]}, "heaped": {"shape": "three-dimensional", "raised_atoms": 3, "distances_between_neighbours_ang": [2.54, 2.59, 2.59, 2.65, 2.65, 2.82, 2.9, 2.99, 2.99], "each_atom's_nearest_in_the_slab_ang": ["Ge 2.61, Ge 2.67, Ge 2.72", "Ge 2.69, Ge 2.77, Ge 2.77, Ge 2.85, Ge 2.85", "Ge 2.59, Ge 2.69, Ge 2.69, Ge 2.90", "Ge 2.61, Ge 2.67, Ge 2.72", "Ge 2.99, Ge 3.00"], "heights_over_the_clean_slab's_highest_atom_but_H_ang": [0.75, -1.02, -1.43, 0.75, 1.02], "largest_move_of_a_slab_atom_but_H_ang": 1.01, "bader_charge_e": 2.86, "atoms'_Hirshfeld_moments_muB": [0.1, 0.0, -0.1, 0.1, 0.8], "moment_of_the_cell_muB": 1.0, "highest_filled_and_lowest_empty_level_on_the_mesh_from_the_vacuum_eV": [-4.32, -4.03], "binding_within_the_cluster_lifted_off_and_frozen_eV": 15.46, "binding_of_that_frozen_cluster_to_the_slab_eV": 13.81, "distance_to_its_periodic_image_ang": 8.8, "atoms_from_its_middle_ang": ["Nb -1.31 0.68 0.73", "Nb -1.30 -1.30 -1.03", "Nb 0.73 0.73 -1.44", "Nb 0.68 -1.32 0.73", "Nb 1.21 1.21 1.00"], "nearest_slab_atoms_ang": ["Ge -0.44 -0.45 -3.43", "Ge 3.07 -0.81 -0.18", "Ge -0.81 3.07 -0.18", "Ge 0.10 -3.69 -0.35", "Ge -3.69 0.10 -0.35", "Ge -1.87 1.28 -1.86", "Ge 1.28 -1.87 -1.86", "Ge 2.50 2.49 -2.92", "Ge 1.10 1.10 -4.55", "Ge 1.05 4.03 -1.57", "Ge 4.03 1.05 -1.57", "Ge -3.25 -3.25 -2.90"]}, "reacted": {"shape": "three-dimensional", "distances_between_neighbours_ang": [2.52, 2.59, 2.66, 2.9, 2.96, 3.06, 3.09, 3.13], "each_atom's_nearest_in_the_slab_ang": ["Ge 2.58, Ge 2.82, Ge 2.85, Ge 2.86, Ge 2.88, Ge 2.92", "Ge 2.60, Ge 2.70, Ge 2.77, Ge 2.80, Ge 2.81, Ge 2.88", "Ge 2.63, Ge 2.67, Ge 2.76, Ge 2.80, Ge 2.94", "Ge 2.70, Ge 2.72, Ge 2.73, Ge 2.76, Ge 2.76, Ge 2.85", "Ge 2.61, Ge 2.71, Ge 2.86"], "heights_over_the_clean_slab's_highest_atom_but_H_ang": [-0.34, -1.74, 0.46, -1.61, 0.59], "slab_bonds_parted": {"Ge–Ge": 4}, "largest_move_of_a_slab_atom_but_H_ang": 2.07, "bader_charge_e": 3.55, "atoms'_Hirshfeld_moments_muB": [0.1, 0.1, 0.2, 0.0, 0.3], "moment_of_the_cell_muB": 1.0, "highest_filled_and_lowest_empty_level_on_the_mesh_from_the_vacuum_eV": [-4.54, -4.34], "distance_to_its_periodic_image_ang": 7.2, "atoms_from_its_middle_ang": ["Nb 0.00 2.22 0.19", "Nb -0.92 -0.15 -1.21", "Nb 1.29 -0.43 0.99", "Nb 1.31 -2.10 -1.08", "Nb -1.67 0.47 1.12"], "nearest_slab_atoms_ang": ["Ge -1.33 3.77 -1.40", "Ge -2.89 -1.02 -2.65", "Ge -2.90 2.58 0.18", "Ge 1.75 0.56 -1.40", "Ge -0.81 -2.08 0.83", "Ge -1.33 -2.79 -1.59", "Ge 3.00 -2.60 0.96", "Ge 3.14 -0.97 -2.76", "Ge 0.41 -4.09 -2.77", "Ge 2.81 1.85 0.46", "Ge 0.05 2.06 -2.62", "Ge -0.10 5.08 0.34", "Ge -3.94 0.12 -0.59", "Ge -1.31 0.43 -4.00", "Ge 1.70 -4.94 -0.82", "Ge 4.21 -0.20 1.07", "Ge 1.59 -2.39 -4.08", "Ge 4.46 -1.96 -0.94"]}}, "lone_adatom": {"binding_against_the_free_atom_eV": {"r²SCAN+rVV10": 5.71, "PBEsol": 6.51, "rev-vdW-DF2": 6.12}, "in_r²SCAN+rVV10": {"each_atom's_nearest_in_the_slab_ang": ["Ge 2.49, Ge 2.51, Ge 2.55, Ge 2.55, Ge 2.55, Ge 2.55"], "heights_over_the_clean_slab's_highest_atom_but_H_ang": [-0.29], "largest_move_of_a_slab_atom_but_H_ang": 0.74, "bader_charge_e": 1.01, "atoms'_Hirshfeld_moments_muB": [0.0], "moment_of_the_cell_muB": 1.0, "highest_filled_and_lowest_empty_level_on_the_mesh_from_the_vacuum_eV": [-4.97, -4.35]}}, "free_atom's_unpaired_electrons": {"r²SCAN+rVV10": 5.0, "PBEsol": 5.0, "rev-vdW-DF2": 5.0, "HSE06+D3(BJ)": 5.0}, "bulk_metal_cohesive_energy_eV": {"r²SCAN+rVV10": 6.76, "PBEsol": 7.7, "rev-vdW-DF2": 7.34}, "clean_slab_in_r²SCAN+rVV10": {"band_edges_from_the_vacuum_on_a_2x2_mesh_through_Gamma_eV": [-4.95, -4.65]}, "other_runs": "Those of the lone adatom, the clean slab and the other references are in this pair's record of two atoms, and each smaller cluster's in its own.", "notes_on_the_results": {"doubts": ["Under the lone adatom, a slab atom over 4.5 Å away moved by 0.5 Å, so its energy may include a change of the surface itself.", "An atom of the flat cluster of 4 lies 0.9 Å below the slab's highest atom but H, and so in the surface or a hollow of it.", "Under the heaped cluster of 4, a slab atom over 4.5 Å away moved by 0.9 Å, so its energy may include a change of the surface itself.", "An atom of the heaped cluster of 4 lies 2.0 Å below the slab's highest atom but H, and so in the surface or a hollow of it.", "Under the flat cluster, a slab atom over 4.5 Å away moved by 1.0 Å, so its energy may include a change of the surface itself.", "An atom of the flat cluster lies 0.8 Å below the slab's highest atom but H, and so in the surface or a hollow of it.", "An atom of the heaped cluster lies 1.4 Å below the slab's highest atom but H, and so in the surface or a hollow of it.", "The lone adatom is only metastable. A separate search found one that stretches or opens a bond of the surface, and is more strongly bound by 0.41 eV in r²SCAN+rVV10 (7% of its binding).", "With 2 and 5 Nb a reacted structure lies lower in r²SCAN+rVV10, so the intact ones that the energies use are only metastable.", "The program questioned the state or energy of the free atom in PBEsol (fractionally_occupied_shell) and the free atom in rev-vdW-DF2 (fractionally_occupied_shell)."]}, "run_times": ["relaxations with a learned potential, and not DFT, 5 runs (77 atoms): 1 to 29 s each on one shared H100.", "search for a cluster's structures on the learned potential PET-MAD-S v1.6.0 (77 atoms): 634 s on 8 vCPUs (AMD EPYC).", "search for a cluster's structures on the learned potential PET-OMat-S v1.0.0 (77 atoms): 485 s on 8 vCPUs (AMD EPYC).", "r²SCAN+rVV10 points of a first look at a cluster, in the DFT code, 12 runs (77 atoms): 13 to 28 s each on one H100.", "r²SCAN+rVV10 points of a first look at a cluster (first steps chosen on PET-MAD-S v1.6.0, corrected to them), in the DFT code, 6 runs (77 atoms): 22 to 27 s each on one H100.", "r²SCAN+rVV10 points of a first look at a cluster (first steps chosen on PET-OMat-S v1.0.0, corrected to them), in the DFT code, 5 runs (77 atoms): 20 to 28 s each on one H100.", "r²SCAN+rVV10 points that relax a cluster, in the DFT code (77 atoms): 16 s on one H100.", "r²SCAN+rVV10 points that relax a cluster (first steps chosen on PET-MAD-S v1.6.0, corrected to them), in the DFT code (77 atoms): 30 s on one H100.", "r²SCAN+rVV10 points that relax a cluster (first steps chosen on PET-OMat-S v1.0.0, corrected to them), in the DFT code, 3 runs (77 atoms): 15 to 25 s each on one H100.", "r²SCAN+rVV10 points that relax a cluster, with the search for lower states, in the DFT code (77 atoms): 31 s on one H100.", "r²SCAN+rVV10 points that relax a cluster, with the search for lower states (first steps chosen on PET-OMat-S v1.0.0, corrected to them), in the DFT code, 2 runs (77 atoms): 43 to 48 s each on one H100.", "PBEsol points that relax a cluster, with the search for lower states, in the DFT code (77 atoms): 33 s on one H100.", "rev-vdW-DF2 points that relax a cluster, with the search for lower states, in the DFT code (77 atoms): 35 s on one H100.", "r²SCAN+rVV10 single points of a cluster lifted off its slab, with the search for lower states, in the DFT code, 2 runs (5 atoms): 19 to 24 s each on one H100.", "PBEsol points that relax a cluster, with the search for lower states (first steps chosen on PET-OMat-S v1.0.0, corrected to them), in the DFT code (77 atoms): 31 s on one H100.", "rev-vdW-DF2 points that relax a cluster, with the search for lower states (first steps chosen on PET-OMat-S v1.0.0, corrected to them), in the DFT code (77 atoms): 32 s on one H100."]}